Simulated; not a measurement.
{"formula": "V7Al", "space_group": "Cmmm", "property": "orbital make-up of the electronic states", "method": {"name": "r²SCAN, with Löwdin's projections of the states", "program": "our DFT code", "known_error": "In our tests on 61 crystals, our DFT code and VASP agreed within 0.05 eV on a centre and 1 point on a share nine times in ten, but another choice of orbitals often changes a share by 10 to 60% of itself, and typically moves a centre by 0.1 eV, or by 0.3 for an early metal's d and 0.7 for a metal's p."}, "notes": ["Our DFT code projects the states on free atoms' orbitals, made orthogonal by Löwdin's method, and our own script averages over energy, so counts and shares are approximate.", "A shell's centre is the mean energy of the middle 80% of its filled states, over all its element's atoms, and its marks are the means around their 10% and 90% points. Its count includes its share of the bonds, so a formally empty shell has one too.", "Energies are from the Fermi level, and states are counted down to −17 eV. A shell may have gaps between its marks, so its centre is a mean and needn't be a level. Weight in a distant band can pull a mark far out, and the centre too.", "Densities of states are of both spins, and are converged to about 5%, except beside narrow peaks and in dips. Those at the Fermi level are averaged over about 0.1 eV, so beside a steep edge they take in its tail.", "The rest of the states lies in shells that aren't named, such as most elements' outer s, or in no orbital, as between the atoms. Most metals' empty p shells aren't projected on, so their neighbours' counts and shares take in part of that weight."], "caution": "The crystal's structure or ground state is in some doubt; see the notes after the results.", "structure": {"cell": {"a": 6.052, "b": 8.606, "c": 4.149}, "sites": [["V", "2a", 0, 0, 0], ["V", "4e", 0.25, 0.25, 0], ["V", "4h", 0.2225, 0, 0.5], ["V", "4j", 0, 0.2599, 0.5], ["Al", "2b", 0.5, 0, 0]], "relaxed_in": "r²SCAN", "starting_structure": "a guess, made by putting other elements into another crystal's structure, and relaxing or resizing it with learned potentials"}, "values": {"filled_shells": {"V 3d": {"electrons_per_atom": 4.0, "centre_eV": -1.39, "lower_mark_eV": -3.0, "upper_mark_eV": -0.3}, "Al 3p": {"electrons_per_atom": 2.7, "centre_eV": -2.69, "lower_mark_eV": -4.7, "upper_mark_eV": -0.7}}, "states_at_the_fermi_level_per_eV_per_atom": 1.16, "mean_states_per_eV_per_atom_in_ranges_from_the_fermi_level": {"−1.5 to 0 eV": 1.56, "−0.3 to 0 eV": 1.21, "0 to 0.3 eV": 1.07, "0 to 1.5 eV": 0.82}, "shares_at_the_fermi_level_percent": {"V 3d": 86, "Al 3p": 3, "the rest": 11}, "states_at_the_fermi_level_per_eV_per_atom_of_its_element": {"V 3d": 1.14, "Al 3p": 0.27}}, "ground_state": {"method": "r²SCAN", "program": "our DFT code", "energy_above_hull_meV_per_atom": 43, "magnetic_order": "ferrimagnetic", "kind_of_order_is_decided_in_this_method": false}, "notes_on_the_results": {"notes": ["Within 1.5 eV of the Fermi level the density of states, per eV and atom and averaged over about 0.1 eV, is highest (2.08) at −1.00 eV. It stays above half of that from −1.53 to +0.18 eV, which reaches beyond those 1.5 eV. Within 1.5 eV of the Fermi level it is lowest (0.50) at +0.50 eV.", "The remaining notes are on the crystal's structure and ground state.", "Learned potentials relaxed some other structures of this formula and put them higher, and DFT didn't calculate them, so one may still be lower.", "The magnetic order is undecided, since the lowest states are too close to rank with confidence. DFT often gives a metal weak moments that the real one lacks, so this one's may not be real."]}, "run_times": {"this_property": ["Our DFT code, r²SCAN single point with density of states (8 atoms, 441 k-points, 2,704-point k-mesh for the density of states, spin-polarised): 77 s on 16 vCPUs (AMD EPYC)."]}}